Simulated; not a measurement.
{"material": "Pnnm OsAs₂(010) on P2₁/m HfSe₃(001)", "family": "junctions of semiconductors and insulators", "design": {"substrate": "HfSe3", "film": "OsAs2", "fit": 1}, "method": "One abrupt interface between two stoichiometric slabs in vacuum, at 0 K, with the film strained to the substrate. Indices are on the axes of each space group's standard setting. Each crystal was relaxed beforehand in r²SCAN+rVV10 in VASP. The learned potential PET-MAD ranked its faces and endings, and with D3 chose the arrangement, and but for magnetic metals and some other magnets set the film's thinning and inner displacements and each slab's far face, which DFT holds as they are. r²SCAN+rVV10 in our DFT code (PAW, 480 eV, dipole correction) relaxed up to 6 Å on each side of the interface, and the same atoms of each slab alone, for up to three pairs of endings. The values are those of the pair with the highest work of separation less the cost of its two cuts, which is the potential's less what the bare slabs gain in DFT. Band edges are those of the unstrained bulk crystals in HSE06, plus any spin–orbit shift from r²SCAN in VASP, lined up by the atoms' potentials in each slab's middle, and followed to the interface along any field there.", "check_against_measurements": {"summary": "The valence offsets were compared with published measurements on 103 pairs, whatever face was measured, and the conduction offsets on 40, many of them derived from measured gaps. They were 0.91 and 0.93 eV off (root mean square). Half of the valence offsets were within 0.38 eV, but 19 missed by over 1 eV, and the worst by 3.9 eV. Sorted afterwards, those with a face that is said to be made neutral by a partly filled plane, or with a warning of a field, did no better than predicting no change, and those with a gap of over 6 eV were about 1.2 eV off. The work and the dipole are unchecked. About a fifth of the library was added after this comparison: most of its magnets, ordered alloys and semimetals, every crystal of over 24 atoms, and those with Pr, Nd or a noble gas.", "properties": {"valence offset": {"bar": "missed, with a mean error in a change of 0.92 eV, against a bar of 0.35 and 1.76 for predicting no change", "least_change_taken_as_resolved": "0.95 eV"}, "conduction offset": {"bar": "missed, with a mean error in a change of 0.70 eV, against a bar of 0.35 and 1.42 for predicting no change", "least_change_taken_as_resolved": "0.95 eV"}}}, "warnings": ["Nothing tests how far the two crystals would react in time, or whether this interface could be grown. Other faces, endings or oxygen contents can give very different values."], "substrate": {"formula": "HfSe3", "space_group": "P2_1/m", "lattice_lengths_A": [5.377, 3.723, 9.495], "face": "(001)", "cells_in_the_ending": 1, "outer_planes_before_relaxing": "Se₂, Hf at 1.6 Å, Se at 2.6 Å", "on_the_relaxed_bare_face": "each element's outermost atom lies at a depth of 0.0 Å for Se and 1.6 Å for Hf", "hse06_gap_eV": 0.83, "r2scan_rvv10_gap_without_spin_orbit_coupling_eV": 0.45, "spin_orbit_coupling_included": true, "bare_ionisation_energy_eV": 5.64, "bare_electron_affinity_eV": 4.82}, "film": {"formula": "OsAs2", "space_group": "Pnnm", "lattice_lengths_A": [5.411, 6.197, 3.027], "face": "(010)", "cells_in_the_ending": 1, "outer_planes_before_relaxing": "As, Os at 0.8 Å, As at 1.7 Å", "on_the_relaxed_bare_face": "each element's outermost atom lies at a depth of 0.0 Å for As and 1.1 Å for Os", "note": "The lattice lengths are the unstrained crystal's, and the bare levels the strained film's.", "hse06_gap_eV": 1.25, "r2scan_rvv10_gap_without_spin_orbit_coupling_eV": 0.81, "spin_orbit_coupling_included": true, "bare_ionisation_energy_eV": 5.83, "bare_electron_affinity_eV": 4.58}, "fit": "5 cells of OsAs₂(010) on 4 of HfSe₃(001), with [100] along [100], in 80.1 Å² and 216 atoms; the film is strained by −0.6% and −1.6% in the plane and +0.4% along its normal", "values": {"valence_offset_eV": 0.1, "conduction_offset_eV": 0.52, "work_of_separation_J_per_m2": 0.34, "shortest_distance_across_A": 3.32, "interface_dipole_eV": 0.29, "alignment": "between types I and II, as the two valence edges are nearly level"}, "standard_errors": {}, "definitions": {"valence_offset_eV": "The film's valence edge less the substrate's.", "conduction_offset_eV": "The film's conduction edge less the substrate's.", "work_of_separation_J_per_m2": "The energy to part the interface into two relaxed slabs, with the film still strained.", "shortest_distance_across_A": "The shortest distance between an atom of the substrate and one of the film.", "interface_dipole_eV": "How far joining raises the film's levels against the substrate's, from where a common vacuum level puts them."}, "search": ["the learned potential PET-MAD, with D3's dispersion, relaxed 32 placings, and has a work of separation of 0.53 J/m² for this one", "HfSe₃ ends, before relaxing and in one cell of its face, in Se₂, Hf at 1.6 Å, Se at 2.6 Å", "OsAs₂ ends, before relaxing and in one cell of its face, in As, Os at 0.8 Å, As at 1.7 Å"], "other_endings": [], "bonding": "shortest distance across 3.32 Å (As–Se, the film's atom first); contacts within 1.17 times their covalent radii and 0.7 Å of both atoms' shortest: none", "structure": {"cell_A": [[0.0, 5.377, 0.0], [-14.892, 0.0, 0.0], [0.0, 0.0, 64.0]], "symbols": "Se Se Hf Se Se Hf Se Se Se Se Hf Se Se Hf Se Se Se Se Hf Se Se Hf Se Se Se Se Hf Se Se Hf Se Se Se Se Hf Se Se Hf Se Se Se Se Hf Se Se Hf Se Se Se Se Hf Se Se Hf Se Se Se Se Hf Se Se Hf Se Se Se Se Hf Se Se Hf Se Se Se Se Hf Se Se Hf Se Se Se Se Hf Se Se Hf Se Se Se Se Hf Se Se Hf Se Se As Os As As Os As As Os As As Os As As Os As As Os As As Os As As Os As As Os As As Os As As Os As As Os As As Os As As Os As As Os As As Os As As Os As As Os As As Os As As Os As As Os As As Os As As Os As As Os As As Os As As Os As As Os As As Os As As Os As As Os As As Os As As Os As As Os As As Os As As Os As As Os As As Os As As Os As As Os As As Os As", "substrate_atoms": 96, "positions_from_the_learned_potential_A": [[-10.24, 5.16, 6.62], [-10.24, 2.14, 6.64], [-8.38, 0.96, 8.24], [-8.38, 3.65, 9.23], [-10.24, 0.96, 10.21], [-10.24, 3.65, 11.2], [-8.38, 2.45, 12.8], [-8.38, 4.82, 12.83], [-10.24, 1.01, 16.04], [-10.24, 3.38, 16.07], [-8.38, 2.18, 17.67], [-8.38, 4.88, 18.65], [-10.24, 2.18, 19.64], [-10.24, 4.88, 20.62], [-8.38, 3.68, 22.21], [-8.38, 0.67, 22.25], [-10.24, 2.24, 25.46], [-10.24, 4.61, 25.49], [-8.38, 3.42, 27.09], [-8.4, 0.68, 28.08], [-10.22, 3.42, 29.08], [-10.28, 0.71, 30.05], [-8.29, 5.06, 32.02], [-8.32, 1.97, 31.35], [-6.51, 5.16, 6.62], [-6.52, 2.14, 6.64], [-4.66, 0.96, 8.24], [-4.65, 3.65, 9.23], [-6.52, 0.96, 10.21], [-6.52, 3.65, 11.2], [-4.65, 2.45, 12.8], [-4.65, 4.82, 12.83], [-6.52, 1.01, 16.04], [-6.52, 3.38, 16.07], [-4.65, 2.18, 17.67], [-4.65, 4.88, 18.65], [-6.52, 2.18, 19.64], [-6.52, 4.88, 20.62], [-4.65, 3.68, 22.21], [-4.65, 0.67, 22.25], [-6.52, 2.24, 25.46], [-6.52, 4.61, 25.49], [-4.65, 3.42, 27.09], [-4.63, 0.68, 28.07], [-6.51, 3.36, 29.07], [-6.51, 0.59, 29.99], [-4.7, 5.06, 32.01], [-4.71, 1.97, 31.35], [-2.79, 5.16, 6.62], [-2.8, 2.14, 6.64], [-0.93, 0.96, 8.24], [-0.93, 3.65, 9.23], [-2.79, 0.96, 10.21], [-2.79, 3.65, 11.2], [-0.93, 2.45, 12.8], [-0.93, 4.82, 12.83], [-2.79, 1.01, 16.04], [-2.79, 3.38, 16.07], [-0.93, 2.18, 17.67], [-0.93, 4.88, 18.65], [-2.79, 2.18, 19.64], [-2.79, 4.88, 20.62], [-0.93, 3.68, 22.21], [-0.93, 0.67, 22.25], [-2.79, 2.24, 25.46], [-2.79, 4.61, 25.49], [-0.93, 3.42, 27.09], [-0.91, 0.74, 28.1], [-2.8, 3.42, 29.07], [-2.75, 0.71, 30.05], [-0.99, 4.94, 31.74], [-0.93, 2.2, 31.5], [-13.96, 5.16, 6.62], [-13.97, 2.14, 6.64], [-12.1, 0.96, 8.24], [-12.1, 3.65, 9.23], [-13.96, 0.96, 10.21], [-13.96, 3.65, 11.2], [-12.1, 2.45, 12.8], [-12.1, 4.82, 12.83], [-13.96, 1.01, 16.04], [-13.96, 3.38, 16.07], [-12.1, 2.18, 17.67], [-12.1, 4.88, 18.65], [-13.96, 2.18, 19.64], [-13.96, 4.88, 20.62], [-12.1, 3.68, 22.21], [-12.1, 0.67, 22.25], [-13.96, 2.24, 25.46], [-13.96, 4.61, 25.49], [-12.1, 3.42, 27.09], [-12.12, 0.74, 28.1], [-13.96, 3.46, 29.06], [-13.96, 0.79, 30.12], [-12.05, 4.94, 31.73], [-12.1, 2.21, 31.51], [-10.94, 0.03, 57.38], [-12.43, 1.72, 56.33], [-10.94, 3.55, 55.64], [-12.43, 0.9, 54.15], [-10.94, 4.48, 53.34], [-12.43, 2.74, 52.5], [-10.94, 0.02, 51.08], [-12.43, 1.81, 50.24], [-10.94, 3.59, 49.4], [-12.43, 0.9, 47.97], [-10.94, 4.5, 47.13], [-12.43, 2.71, 46.29], [-10.94, 0.02, 44.85], [-12.43, 1.81, 44.02], [-10.94, 3.59, 43.18], [-12.43, 0.9, 41.74], [-10.94, 4.5, 40.91], [-12.43, 2.71, 40.07], [-10.92, 0.05, 38.66], [-12.43, 1.8, 37.82], [-10.92, 3.59, 37.0], [-12.44, 0.77, 35.64], [-10.98, 4.43, 34.78], [-12.44, 2.66, 34.08], [-13.92, 0.03, 57.38], [-0.52, 1.72, 56.33], [-13.92, 3.55, 55.64], [-0.52, 0.9, 54.15], [-13.92, 4.48, 53.34], [-0.52, 2.74, 52.5], [-13.92, 0.02, 51.08], [-0.52, 1.81, 50.24], [-13.92, 3.59, 49.4], [-0.52, 0.9, 47.97], [-13.92, 4.5, 47.13], [-0.52, 2.71, 46.29], [-13.92, 0.02, 44.85], [-0.52, 1.81, 44.02], [-13.92, 3.59, 43.18], [-0.52, 0.9, 41.74], [-13.92, 4.5, 40.91], [-0.52, 2.71, 40.07], [-13.92, 0.05, 38.67], [-0.53, 1.8, 37.82], [-13.93, 3.58, 37.03], [-0.52, 0.77, 35.63], [-13.92, 4.4, 34.82], [-0.51, 2.66, 34.07], [-2.01, 0.03, 57.38], [-3.5, 1.72, 56.33], [-2.0, 3.55, 55.64], [-3.5, 0.9, 54.15], [-2.01, 4.48, 53.34], [-3.5, 2.74, 52.5], [-2.01, 0.02, 51.08], [-3.5, 1.81, 50.24], [-2.01, 3.59, 49.4], [-3.5, 0.9, 47.97], [-2.01, 4.5, 47.13], [-3.5, 2.71, 46.29], [-2.01, 0.02, 44.85], [-3.5, 1.81, 44.02], [-2.01, 3.59, 43.18], [-3.5, 0.9, 41.74], [-2.01, 4.5, 40.91], [-3.5, 2.71, 40.07], [-2.03, 0.04, 38.65], [-3.51, 1.8, 37.8], [-2.04, 3.59, 36.99], [-3.49, 0.85, 35.54], [-1.97, 4.43, 34.76], [-3.42, 2.68, 33.9], [-4.99, 0.03, 57.38], [-6.48, 1.72, 56.33], [-4.98, 3.55, 55.64], [-6.47, 0.9, 54.15], [-4.99, 4.48, 53.34], [-6.47, 2.74, 52.5], [-4.99, 0.02, 51.08], [-6.48, 1.81, 50.24], [-4.99, 3.59, 49.4], [-6.48, 0.9, 47.97], [-4.99, 4.5, 47.13], [-6.48, 2.71, 46.29], [-4.99, 0.02, 44.85], [-6.48, 1.81, 44.02], [-4.99, 3.59, 43.18], [-6.48, 0.9, 41.74], [-4.99, 4.5, 40.91], [-6.48, 2.71, 40.07], [-5.0, 0.02, 38.61], [-6.48, 1.8, 37.77], [-5.0, 3.59, 36.91], [-6.48, 0.88, 35.48], [-4.95, 4.46, 34.63], [-6.49, 2.7, 33.85], [-7.96, 0.03, 57.38], [-9.46, 1.72, 56.33], [-7.96, 3.55, 55.64], [-9.45, 0.9, 54.15], [-7.96, 4.48, 53.34], [-9.45, 2.74, 52.5], [-7.97, 0.02, 51.08], [-9.46, 1.81, 50.24], [-7.97, 3.59, 49.4], [-9.46, 0.9, 47.97], [-7.97, 4.5, 47.13], [-9.45, 2.71, 46.29], [-7.97, 0.02, 44.85], [-9.46, 1.81, 44.02], [-7.97, 3.59, 43.18], [-9.46, 0.9, 41.74], [-7.97, 4.5, 40.91], [-9.45, 2.71, 40.07], [-7.95, 0.02, 38.62], [-9.44, 1.8, 37.8], [-7.95, 3.59, 36.91], [-9.47, 0.85, 35.55], [-8.02, 4.46, 34.63], [-9.54, 2.68, 33.92]], "relaxed_positions_A": [[-10.24, 5.16, 6.62], [-10.24, 2.14, 6.64], [-8.38, 0.96, 8.24], [-8.38, 3.65, 9.23], [-10.24, 0.96, 10.21], [-10.24, 3.65, 11.2], [-8.38, 2.45, 12.8], [-8.38, 4.82, 12.83], [-10.24, 1.01, 16.04], [-10.24, 3.38, 16.07], [-8.38, 2.18, 17.67], [-8.38, 4.88, 18.65], [-10.24, 2.18, 19.64], [-10.24, 4.88, 20.62], [-8.38, 3.68, 22.21], [-8.38, 0.67, 22.25], [-10.24, 2.24, 25.46], [-10.24, 4.61, 25.49], [-8.38, 3.42, 27.09], [-8.38, 0.72, 28.07], [-10.24, 3.42, 29.05], [-10.23, 0.72, 30.04], [-8.37, 5.04, 31.85], [-8.36, 2.01, 31.48], [-6.51, 5.16, 6.62], [-6.52, 2.14, 6.64], [-4.66, 0.96, 8.24], [-4.65, 3.65, 9.23], [-6.52, 0.96, 10.21], [-6.52, 3.65, 11.2], [-4.65, 2.45, 12.8], [-4.65, 4.82, 12.83], [-6.52, 1.01, 16.04], [-6.52, 3.38, 16.07], [-4.65, 2.18, 17.67], [-4.65, 4.88, 18.65], [-6.52, 2.18, 19.64], [-6.52, 4.88, 20.62], [-4.65, 3.68, 22.21], [-4.65, 0.67, 22.25], [-6.52, 2.24, 25.46], [-6.52, 4.61, 25.49], [-4.65, 3.42, 27.09], [-4.66, 0.72, 28.07], [-6.51, 3.42, 29.05], [-6.51, 0.71, 30.04], [-4.66, 5.04, 31.85], [-4.67, 2.0, 31.48], [-2.79, 5.16, 6.62], [-2.8, 2.14, 6.64], [-0.93, 0.96, 8.24], [-0.93, 3.65, 9.23], [-2.79, 0.96, 10.21], [-2.79, 3.65, 11.2], [-0.93, 2.45, 12.8], [-0.93, 4.82, 12.83], [-2.79, 1.01, 16.04], [-2.79, 3.38, 16.07], [-0.93, 2.18, 17.67], [-0.93, 4.88, 18.65], [-2.79, 2.18, 19.64], [-2.79, 4.88, 20.62], [-0.93, 3.68, 22.21], [-0.93, 0.67, 22.25], [-2.79, 2.24, 25.46], [-2.79, 4.61, 25.49], [-0.93, 3.42, 27.09], [-0.93, 0.72, 28.07], [-2.8, 3.42, 29.05], [-2.8, 0.72, 30.04], [-0.94, 5.05, 31.83], [-0.95, 2.02, 31.46], [-13.96, 5.16, 6.62], [-13.97, 2.14, 6.64], [-12.1, 0.96, 8.24], [-12.1, 3.65, 9.23], [-13.96, 0.96, 10.21], [-13.96, 3.65, 11.2], [-12.1, 2.45, 12.8], [-12.1, 4.82, 12.83], [-13.96, 1.01, 16.04], [-13.96, 3.38, 16.07], [-12.1, 2.18, 17.67], [-12.1, 4.88, 18.65], [-13.96, 2.18, 19.64], [-13.96, 4.88, 20.62], [-12.1, 3.68, 22.21], [-12.1, 0.67, 22.25], [-13.96, 2.24, 25.46], [-13.96, 4.61, 25.49], [-12.1, 3.42, 27.09], [-12.1, 0.72, 28.07], [-13.96, 3.43, 29.05], [-13.96, 0.73, 30.04], [-12.1, 5.05, 31.82], [-12.09, 2.02, 31.46], [-10.94, 0.09, 58.21], [-12.43, 1.77, 57.17], [-10.94, 3.61, 56.48], [-12.43, 0.96, 54.99], [-10.94, 4.54, 54.18], [-12.43, 2.8, 53.33], [-10.94, 0.08, 51.91], [-12.43, 1.87, 51.08], [-10.94, 3.65, 50.24], [-12.43, 0.96, 48.8], [-10.94, 4.55, 47.97], [-12.43, 2.77, 47.13], [-10.94, 0.08, 45.69], [-12.43, 1.87, 44.85], [-10.94, 3.65, 44.02], [-12.43, 0.96, 42.58], [-10.94, 4.55, 41.74], [-12.43, 2.77, 40.91], [-10.94, 0.1, 39.48], [-12.43, 1.86, 38.65], [-10.94, 3.64, 37.82], [-12.43, 0.95, 36.37], [-10.95, 4.48, 35.66], [-12.45, 2.76, 34.67], [-13.92, 0.09, 58.21], [-0.52, 1.77, 57.17], [-13.91, 3.61, 56.48], [-0.51, 0.96, 54.99], [-13.92, 4.54, 54.18], [-0.51, 2.8, 53.33], [-13.92, 0.08, 51.91], [-0.52, 1.87, 51.08], [-13.92, 3.65, 50.24], [-0.52, 0.96, 48.8], [-13.92, 4.55, 47.97], [-0.52, 2.77, 47.13], [-13.92, 0.08, 45.69], [-0.52, 1.87, 44.85], [-13.92, 3.65, 44.02], [-0.52, 0.96, 42.58], [-13.92, 4.55, 41.74], [-0.52, 2.77, 40.91], [-13.92, 0.1, 39.49], [-0.52, 1.86, 38.65], [-13.92, 3.64, 37.84], [-0.51, 0.95, 36.37], [-13.92, 4.49, 35.68], [-0.49, 2.76, 34.67], [-2.0, 0.09, 58.21], [-3.49, 1.77, 57.17], [-2.0, 3.61, 56.48], [-3.49, 0.96, 54.99], [-2.0, 4.54, 54.18], [-3.49, 2.8, 53.33], [-2.01, 0.08, 51.91], [-3.5, 1.87, 51.08], [-2.01, 3.65, 50.24], [-3.49, 0.96, 48.8], [-2.01, 4.55, 47.97], [-3.49, 2.77, 47.13], [-2.01, 0.08, 45.69], [-3.5, 1.87, 44.85], [-2.01, 3.65, 44.02], [-3.49, 0.96, 42.58], [-2.01, 4.55, 41.74], [-3.49, 2.77, 40.91], [-2.01, 0.1, 39.48], [-3.5, 1.86, 38.63], [-2.01, 3.64, 37.82], [-3.49, 0.95, 36.33], [-1.99, 4.48, 35.65], [-3.46, 2.76, 34.62], [-4.98, 0.09, 58.21], [-6.47, 1.77, 57.17], [-4.98, 3.61, 56.48], [-6.47, 0.96, 54.99], [-4.98, 4.54, 54.18], [-6.47, 2.8, 53.33], [-4.98, 0.08, 51.91], [-6.47, 1.87, 51.08], [-4.98, 3.65, 50.24], [-6.47, 0.96, 48.8], [-4.98, 4.55, 47.97], [-6.47, 2.77, 47.13], [-4.98, 0.08, 45.69], [-6.47, 1.87, 44.85], [-4.98, 3.65, 44.02], [-6.47, 0.96, 42.58], [-4.98, 4.55, 41.74], [-6.47, 2.77, 40.91], [-4.99, 0.1, 39.47], [-6.47, 1.86, 38.63], [-4.98, 3.64, 37.79], [-6.47, 0.95, 36.31], [-4.97, 4.47, 35.61], [-6.48, 2.77, 34.59], [-7.96, 0.09, 58.21], [-9.45, 1.77, 57.17], [-7.96, 3.61, 56.48], [-9.45, 0.96, 54.99], [-7.96, 4.54, 54.18], [-9.45, 2.8, 53.33], [-7.96, 0.08, 51.91], [-9.45, 1.87, 51.08], [-7.96, 3.65, 50.24], [-9.45, 0.96, 48.8], [-7.96, 4.55, 47.97], [-9.45, 2.77, 47.13], [-7.96, 0.08, 45.69], [-9.45, 1.87, 44.85], [-7.96, 3.65, 44.02], [-9.45, 0.96, 42.58], [-7.96, 4.55, 41.74], [-9.45, 2.77, 40.91], [-7.96, 0.1, 39.47], [-9.45, 1.86, 38.64], [-7.96, 3.64, 37.79], [-9.45, 0.95, 36.34], [-7.97, 4.47, 35.62], [-9.49, 2.76, 34.63]], "largest_force_eV_per_A": 0.042}, "run_times": ["structure search with the learned potential PET-MAD and D3 (216 atoms): 240 s on 16 vCPUs (AMD EPYC).", "r²SCAN+rVV10 potentials and edges of a bulk crystal in our DFT code, 2 runs (6 to 8 atoms): 6 to 11 s each on 16 vCPUs (AMD EPYC, Intel Xeon).", "HSE06 band edges of a bulk crystal in our DFT code, 2 runs (6 to 8 atoms): 9 to 15 s each on 16 vCPUs (AMD EPYC).", "r²SCAN+rVV10 relaxation of a slab in our DFT code, 5 runs (96 to 216 atoms): 380 to 4,131 s each on 16 vCPUs (Intel Xeon).", "r²SCAN+rVV10 single point of a slab in our DFT code, 3 runs (96 to 216 atoms): 66 to 878 s each on 16 vCPUs (AMD EPYC, Intel Xeon)."]}